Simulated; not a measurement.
{"property": "how strain changes a point defect's energies", "host": "zinc-blende GaAs", "formula": "GaAs", "defect": "O on a site of As paired with an interstitial H", "symbol": "O_As–H_i", "method": "Plane-wave PAW DFT, in a supercell of 256 sites with one k-point away from Γ, Gaussian smearing of 0.01 eV and no symmetry, at 0 K and without vibrations, dispersion or spin–orbit coupling. Each charge starts from its own lowest site, structure and spin, which a search of many sites, rebonded shapes and random moves had found in r²SCAN and HSE06, without strain and with an older build. HSE06 relaxed the atoms to 0.005 eV/Å without strain, and to 0.01 at each strain of the series. DD-r²SCAN and r²SCAN each moved the atoms again, without strain. Each method has its own lattice and elastic constants, and its cutoff's middle is 510 eV in HSE06, 570 eV in DD-r²SCAN and 570 eV in r²SCAN. DD-r²SCAN is a dielectric-dependent global hybrid on r²SCAN, whose 8.6% of exact exchange is the inverse of r²SCAN's optical permittivity. G₀W₀ gives only the slope of the host's gap, on r²SCAN's orbitals and lattice and among 6×6×6 k-points, and warned that its gap or screening isn't converged. Each relaxed cell was searched for lower electronic states. A strained one starts from the unstrained structure and magnetic order, so another form may come lower under strain. Dipoles come from the stress less the perfect supercell's, averaged over the defect's own symmetry. Charged formation energies have Kumagai and Oba's correction, with r²SCAN's static permittivity and its slope in the strain. Their dipoles take the band edge's own slope, in place of the program's estimated offset.", "known_error": "Against measurements, and as a share of their mean size, HSE06 missed the volumes of 12 dopants in Si, Ge, GaAs and diamond by 20% on average, the pressure shifts of 16 levels in Si, Ge, GaAs and InP by 19%, and the traceless dipoles of 6 defects in Si and diamond by 26%, with every clear sign right. Most of those levels' shifts are largely the band's own. No other host was checked, and so no oxide or nitride.", "definitions": "Strain and stress are positive in tension. The conventional cell's a lies along x and its b in the plane of x and y, and tensors are listed as xx, yy, zz, yz, xz and xy. The elastic dipole is minus the formation energy's slope in the strain, with the atoms' chemical potentials fixed. The relaxation volume is that energy's slope in the pressure, where 1 Å³ is 6.24 meV/GPa. It's the crystal's change of volume at a fixed number of sites. An atom's listed neighbours are only its nearest, and may leave out bonds that are over about a tenth longer. A charged defect's values depend on where its electrons go, and have the Fermi level tied to the valence band's top unless they name the conduction band. Where a strain splits either edge, dipoles and slopes take its mean, while the series takes the highest valence state and the lowest conduction one. Under biaxial strain the crystal is a film on the named plane with a free face, and under uniaxial stress a bar along the named direction with free sides, both by linear elasticity. Slopes are for the printed orientation under each equivalent plane or direction. The series takes at each sign the one that lowers the energy most, as if the defect could turn. Each charge is oriented and turned by itself, so the difference of two charges' printed slopes needn't be a level's.", "notes": ["In HSE06's lowest form at the charge 0, the H that has 1 Ga at 1.54 Å also has 1 O at 2.05 Å, at the bond's other end.", "At a biaxial strain of -2% in HSE06, the charge 0 may have changed its form, as an atom moved 0.92 Å.", "At a biaxial strain of -1% in HSE06, the charge 0 may have changed its form, as an atom moved 0.31 Å."], "host_crystal": {"space_group": "F-43m", "a_b_c_Å": {"HSE06": [5.683, 5.683, 5.683], "DD-r²SCAN": [5.658, 5.658, 5.658], "r²SCAN": [5.668, 5.668, 5.668]}, "volume_per_atom_Å3": {"HSE06": 22.95, "DD-r²SCAN": 22.64, "r²SCAN": 22.76}, "bulk_modulus_GPa": {"HSE06": 72, "DD-r²SCAN": 75, "r²SCAN": 72}, "elastic_constants_in_HSE06_GPa": {"C11": 117, "C12": 50, "C44": 60}, "band_gap_eV": {"HSE06": 1.29, "DD-r²SCAN": 1.4, "r²SCAN": 0.96}, "gap_under_pressure_meV_per_GPa": {"HSE06": 118.0, "DD-r²SCAN": 113.3, "r²SCAN": 110.7, "G₀W₀": 123.9}, "dipole_to_add_per_unit_charge_for_the_conduction_band_in_HSE06_eV": [8.5, 8.5, 8.5, 0.0, 0.0, 0.0]}, "states": [{"charge": 2, "net_spin_μB": 0, "structure_in_HSE06": {"point_group_within_0.04_Å": "m", "in_words": "One H lies between the sites, with 1 O at 0.97 Å. One O has 1 H at 0.97 Å and 2 Ga at 2.05 Å, and lies 0.81 Å from a site of As, which in the perfect crystal has 4 neighbours at a mean 2.46 Å. The host's other largest moves are Ga by 0.59 Å and Ga by 0.51 Å.", "nearest_atoms_Å": ["H -0.12 -0.33 0.33", "O 0.12 0.33 -0.33", "Ga 0.89 -0.89 -1.79", "Ga 0.89 1.79 0.89", "Ga -2.48 -1.30 1.30", "Ga -2.40 2.16 -2.16"]}, "Bader_charges_and_volumes_in_HSE06": "H +0.55 e and 2.9 Å³; O -1.26 e and 18.9 Å³; the perfect host's As -0.81 e and 29.4 Å³; the perfect host's Ga +0.81 e and 16.5 Å³", "elastic_dipole_eV": {"HSE06": [7.6, 3.1, 3.1, -3.8, -0.1, 0.1], "DD-r²SCAN": [7.6, 3.0, 3.0, -3.7, -0.2, 0.2], "r²SCAN": [7.4, 3.0, 3.0, -3.6, -0.2, 0.2]}, "relaxation_volume_Å3": {"HSE06": 10.3, "DD-r²SCAN": 9.7, "r²SCAN": 9.9}, "relaxation_volume_with_the_Fermi_level_at_the_conduction_band_Å3": {"HSE06": 48.1, "DD-r²SCAN": 46.0, "r²SCAN": 45.4}, "slopes_of_the_formation_energy": {"meV_per_%_of_biaxial_strain": {"(0 0 1), (0 1 0)": {"HSE06": -81, "DD-r²SCAN": -80, "r²SCAN": -78}, "(1 0 0)": {"HSE06": 3, "DD-r²SCAN": 4, "r²SCAN": 3}}, "meV_per_%_of_strain_under_uniaxial_stress": {"[1 1 0], [1 0 -1]": {"HSE06": -41, "DD-r²SCAN": -42, "r²SCAN": -41}, "[1 -1 0], [1 0 1]": {"HSE06": -39, "DD-r²SCAN": -37, "r²SCAN": -36}, "[0 1 1]": {"HSE06": 40, "DD-r²SCAN": 40, "r²SCAN": 38}, "[0 1 -1]": {"HSE06": -37, "DD-r²SCAN": -36, "r²SCAN": -35}}}}, {"charge": 0, "net_spin_μB": 0, "structure_in_HSE06": {"point_group_within_0.04_Å": "3m", "in_words": "One O has 3 Ga at 1.99 Å and 1 H at 2.05 Å, and lies 0.92 Å from a site of As, which in the perfect crystal has 4 neighbours at a mean 2.46 Å. One H lies between the sites, with 1 Ga at 1.54 Å. The host's other largest moves are Ga by 0.35 Å, Ga by 0.35 Å and Ga by 0.35 Å.", "nearest_atoms_Å": ["O 0.59 -0.59 0.59", "H -0.59 0.59 -0.59", "Ga -1.48 1.48 -1.48", "Ga 1.41 -1.41 -1.02", "Ga -1.02 -1.41 1.41", "Ga 1.41 1.02 1.41"]}, "Bader_charges_and_volumes_in_HSE06": "O -1.30 e and 14.9 Å³; H -0.37 e and 9.5 Å³", "elastic_dipole_eV": {"HSE06": [-5.8, -5.8, -5.8, -6.2, 6.2, -6.2], "DD-r²SCAN": [-5.9, -5.9, -5.9, -6.3, 6.3, -6.3], "r²SCAN": [-5.6, -5.6, -5.6, -6.1, 6.1, -6.1]}, "relaxation_volume_Å3": {"HSE06": -12.9, "DD-r²SCAN": -12.6, "r²SCAN": -12.5}, "slopes_of_the_formation_energy": {"meV_per_%_of_biaxial_strain": {"(0 0 1), (0 1 0), (1 0 0)": {"HSE06": 67, "DD-r²SCAN": 67, "r²SCAN": 65}}, "meV_per_%_of_strain_under_uniaxial_stress": {"[1 1 0], [1 0 -1], [0 1 1]": {"HSE06": 96, "DD-r²SCAN": 97, "r²SCAN": 94}, "[1 -1 0], [0 1 -1], [1 0 1]": {"HSE06": -30, "DD-r²SCAN": -31, "r²SCAN": -30}}}}], "levels": [{"transition": "(+2/0)", "above_the_valence_band_eV": {"HSE06": 0.42, "DD-r²SCAN": 0.28, "r²SCAN": 0.09}, "growth_of_its_distance_from_the_valence_band_meV_per_GPa": {"HSE06": -72, "DD-r²SCAN": -69, "r²SCAN": -70}, "growth_of_its_distance_from_the_conduction_band_meV_per_GPa": {"HSE06": 190, "DD-r²SCAN": 183, "r²SCAN": 181}}], "agreement_of_the_methods": "Each of the defect's volumes and slopes has 3 methods. Of the 13 that aren't close to zero, they agree on every sign, and their range is a median 4% of the largest size. They agree on the order of the charges' volumes.", "series_in_HSE06": {"hydrostatic_pressure": {"volume_change_%": [-1.5, 0.0, 1.5], "pressure_GPa": [1.12, 0.0, -1.04], "band_gap_eV": [1.413, 1.285, 1.158], "charge_+2": {"change_in_formation_energy_meV": [68, 0, -71], "the_same_at_the_conduction_band_meV": [324, 0, -325], "mean_distance_from_H_to_its_1_nearest_O_Å": [0.968, 0.967, 0.967], "mean_distance_from_O_to_its_1_nearest_H_Å": [0.968, 0.967, 0.967]}, "charge_0": {"change_in_formation_energy_meV": [-90, 0, 84], "mean_distance_from_O_to_its_3_nearest_Ga_Å": [1.98, 1.987, 1.995], "mean_distance_from_H_to_its_1_nearest_Ga_Å": [1.538, 1.54, 1.542]}, "(+2/0)_above_the_valence_band_eV": [0.345, 0.424, 0.501]}, "biaxial_strain_on_(0 0 1)_unless_another_is_named": {"strain_%": [-2.0, -1.0, 0.0, 1.0, 2.0], "stress_GPa": [-2.67, -1.29, 0.0, 1.2, 2.32], "volume_change_per_unit_strain": 1.15, "band_gap_eV": [1.393, 1.343, 1.285, 1.115, 0.947], "rise_of_the_valence_top_beyond_its_mean_slope_meV": [83, 39, 0, 72, 139], "what_spin–orbit_coupling_would_add_to_that_rise_meV": [1, 0, 0, -30, -49], "charge_+2": {"plane": ["(1 0 0)", "(1 0 0)", null, "(0 0 1)", "(0 0 1)"], "change_in_formation_energy_meV": [125, 67, 0, 55, 90], "the_same_at_the_conduction_band_meV": [341, 183, 0, -285, -586], "mean_distance_from_H_to_its_1_nearest_O_Å": [0.968, 0.968, 0.967, 0.967, 0.967], "mean_distance_from_O_to_its_1_nearest_H_Å": [0.968, 0.968, 0.967, 0.967, 0.967]}, "charge_0": {"change_in_formation_energy_meV": [-223, -80, 0, 58, 101], "mean_distance_from_O_to_its_3_nearest_Ga_Å": [1.973, 1.98, 1.987, 1.994, 1.999], "mean_distance_from_H_to_its_1_nearest_Ga_Å": [1.61, 1.543, 1.54, 1.543, 1.546]}, "(+2/0)_above_the_valence_band_eV": [0.25, 0.351, 0.424, 0.425, 0.43]}, "uniaxial_stress_along_[1 1 0]_unless_another_is_named": {"strain_%": [-1.0, 0.0, 1.0], "stress_GPa": [-1.25, 0.0, 1.19], "volume_change_per_unit_strain": 0.56, "band_gap_eV": [1.271, 1.285, 1.201], "rise_of_the_valence_top_beyond_its_mean_slope_meV": [60, 0, 34], "what_spin–orbit_coupling_would_add_to_that_rise_meV": [-25, 0, -7], "charge_+2": {"direction": ["[0 1 1]", null, "[1 1 0]"], "change_in_formation_energy_meV": [77, 0, 24], "the_same_at_the_conduction_band_meV": [49, 0, -145], "mean_distance_from_H_to_its_1_nearest_O_Å": [0.967, 0.967, 0.967], "mean_distance_from_O_to_its_1_nearest_H_Å": [0.967, 0.967, 0.967]}, "charge_0": {"direction": ["[1 1 0]", null, "[1 -1 0]"], "change_in_formation_energy_meV": [-98, 0, -37], "mean_distance_from_O_to_its_3_nearest_Ga_Å": [1.982, 1.987, 1.988], "mean_distance_from_H_to_its_1_nearest_Ga_Å": [1.54, 1.54, 1.543]}, "(+2/0)_above_the_valence_band_eV": [0.336, 0.424, 0.394]}}, "run_times": ["HSE06 relaxation and search for lower states of the perfect supercell, in the DFT code (256 atoms): 126 s on one H200.", "HSE06 relaxation and search for lower states, in the DFT code (257 atoms): 155 s on one H200.", "HSE06 relaxations and searches for lower states under strain of the perfect supercell, in the DFT code (256 atoms): 252 s on one H100.", "HSE06 relaxations and searches for lower states under strain of the perfect supercell, in the DFT code, 5 runs (256 atoms): 242 to 463 s each on one H200.", "HSE06 relaxations and searches for lower states under strain, in the DFT code, 2 runs (257 atoms): 990 to 1,009 s each on one H200.", "HSE06 relaxation and search for lower states, in the DFT code (257 atoms): 141 s on one H100.", "DD-r²SCAN relaxation and search for lower states of the perfect supercell, in the DFT code (256 atoms): 180 s on one H100.", "DD-r²SCAN relaxation and search for lower states, in the DFT code, 2 runs (257 atoms): 165 to 166 s each on one H200.", "r²SCAN relaxation and search for lower states of the perfect supercell, in the DFT code (256 atoms): 332 s on 32 vCPUs (AMD EPYC).", "r²SCAN relaxation and search for lower states, in the DFT code, 2 runs (257 atoms): 397 to 457 s each on 32 vCPUs (AMD EPYC)."]}